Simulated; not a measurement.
{"series": "Substitutes for Rh, and its vacancy, at the 1/2⟨110⟩ edge dislocation in Rh", "what_changes": "the defect", "about": "These values are gathered from the members' own records, and the series may have further members that aren't given here. A pair of members is compared in the methods that have both. The methods disagree on it if two put it in opposite orders, each by more than any stated margin, and it's otherwise too close to tell if one is within that margin. Signs are counted likewise. A percentage is null where the mean size is within the margin. Agreement between methods doesn't show that they're right.", "quantities": [{"quantity": "the binding energy at the best place found, in eV (positive for attraction)", "methods_and_checks": ["Plane-wave PAW DFT, on periodic arrays of dislocations 1 to 4 nm apart. PBEsol relaxed the structures, or RPBE those of Fe, Co and Ni, and the other methods are single points. This kind of calculation narrowly missed its check against measurements. r²SCAN gave 9 of 13 bindings within a factor of 1.5 (median error 18%), while H in Al, N in Fe, O in Ta and Ag in Al were 36 to 70% too weak. Differences between like cases had 13 of 16 signs right, but a median error of 53%, where 50% was allowed. That covers only the hosts Al, Fe, Ni, Cu, Ag, Ta and W."], "members": [{"member": "vacancy"}, {"member": "Mg"}, {"member": "Al"}, {"member": "Si", "r²SCAN": 0.6}, {"member": "P", "PBEsol": 1.0}, {"member": "S", "PBEsol": 1.0}, {"member": "Ar"}, {"member": "Sc"}, {"member": "Ti"}, {"member": "V", "PBEsol": 0.17, "r²SCAN": 0.15, "RPBE": 0.12}, {"member": "Cr", "r²SCAN": 0.11, "RPBE": 0.12}, {"member": "Mn", "r²SCAN": 0.14, "RPBE": 0.15}, {"member": "Co", "note": "Its record lists doubts."}, {"member": "Ni", "note": "Its record lists doubts."}, {"member": "Cu"}, {"member": "Zn"}, {"member": "Ga"}, {"member": "Ge"}, {"member": "Y"}, {"member": "Zr"}, {"member": "Nb"}, {"member": "Mo", "RPBE": 0.2}, {"member": "Ru", "note": "Its record lists doubts.", "PBEsol": 0.02, "r²SCAN": 0.02, "RPBE": 0.02}, {"member": "Pd"}, {"member": "Ag"}, {"member": "In"}, {"member": "Sn"}, {"member": "Sb"}, {"member": "Hf", "PBEsol": 0.7}, {"member": "Ta"}, {"member": "W", "r²SCAN": 0.3}, {"member": "Re", "PBEsol": 0.16, "r²SCAN": 0.15, "RPBE": 0.11}, {"member": "Os", "PBEsol": 0.03, "r²SCAN": 0.02, "RPBE": 0.0}, {"member": "Ir", "note": "Its record lists doubts.", "PBEsol": 0.02, "r²SCAN": 0.01, "RPBE": 0.0}, {"member": "Pt", "PBEsol": 0.13, "r²SCAN": 0.13, "RPBE": 0.12}, {"member": "Au"}, {"member": "Bi"}]}]}